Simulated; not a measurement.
{"title": "The binding of O–O pairs in CuAl₂", "host": {"structure": "the θ phase", "space_group": "I4/mcm (140)", "sites_in_the_supercell": 96, "its_shortest_side_Å": 12.0}, "method": "Plane-wave PAW DFT in VASP 6.6.1, at 0 K and with no zero-point energy, in one periodic supercell of the ideal crystal. The learned potential PET-MAD proposed starts, and r²SCAN relaxed them. PBEsol and RPBE are single points on those structures, scaled to each one's own volume, and might themselves prefer others. All three share r²SCAN's corrections for a denser k-mesh and for elastic images. Relaxations were at a fixed lattice, at 420 eV on a 2×2×2 shifted mesh. The pairs' began shaken, and any symmetry that they nearly ended with was then made exact. The guests' values are from final single points at 500 eV, on a 4×4×4 shifted mesh, with Gaussian smearing of 0.2 eV extrapolated to none. The denser mesh is 6×6×6 shifted, with r²SCAN's density held, so VASP warns of its stress and forces, which aren't used. The ratios of the host's axes are r²SCAN's in our DFT code, another code. The potential relaxed 35 placings of the pair, and r²SCAN 3 of those: the nearest few, and the potential's lowest. So a lower form, or a bound one further apart, can have been missed. Sites are compared without the correction for images, in the limit where the host is rich in Al, and another composition can favour another site. No run with a guest had spin.", "definitions": "A binding energy is the total energy of the two lone guests' cells, less that of the pair's cell and the perfect one, so it's positive where they attract. It's corrected for each cell's elastic energy with its periodic images, by point dipoles in an anisotropic continuum, from r²SCAN's stresses and stiffness in all three methods. Each guest is on the site that r²SCAN found lowest for it alone, of those listed as tried, and may shift in a pair. Only the lowest place of each sort is given, and another, such as a second kind of void, can lie within 0.03 eV. The host lacks only the atoms that the guests replace. No further vacancy, antisite or third guest takes part, and nothing precipitates, though any of those may lie far lower. Spins are collinear, with no spin–orbit coupling. A relaxation volume is that by which the free crystal would swell, and a moment is that in the atom's own sphere. A guest's neighbours are the host's atoms up to 0.35 Å beyond its nearest. A lone guest's offset of under 0.1 Å from its site may only be left from a shaken start.", "lab_check": "Pairs in compounds haven't been checked against measurements.", "known_errors": "The cell's size is probably the largest error. Going from 108 to 256 atoms moved r²SCAN's binding energy of the closest pair by 0.004 eV (2%) for Al–Al in Cu and 0.005 (10%) for Cu–Cu in Al, but by 0.08 (48%) for Ti–O in Al, whose greatest fell by 0.06 (60%). So one of under about 0.1 eV may be the cell's, even where the methods agree. Relaxing at the coarser settings can leave 0.02 eV, which is 20% of a weak binding of 0.1 eV. In five cases, denser meshes moved r²SCAN's by up to 0.024 eV (at most 14% of a case's largest), and the other two methods', with the shared correction, by up to 0.04 (at most 42%). In two, a higher cutoff with harder datasets moved them by up to 0.008 eV (5%). Those tests moved a lone guest's relaxation volume by up to 1.3 Å³ (20%). A harder search with the same potential, from another seed, found no lower pair in 6 of 6 cases. All these tests were in Al or Cu, but for one of the self-consistent mesh in Mo. Halving the smearing moves a binding energy by 0.005 eV on average (5% of a weak one), and by up to 0.025. No second code has repeated these values.", "host's_volume_per_atom_Å³": {"r²SCAN": 14.35, "PBEsol": 14.46, "RPBE": 15.27}, "lone_guests_in_r²SCAN": {"O": {"site": "between the sites", "other_sites_tried_eV_above_it": {"off-centre in a vacancy of Al": 1.06, "between the sites, 2.9 Å from a vacancy of Cu": 0.55}, "neighbours_Å": "4 Al at 1.92", "Bader_charge": -1.82, "relaxation_volume_Å³": 5.4, "principal_elastic_dipoles_eV": [0.9, 5.5, 5.5]}}, "pairs": [{"distance_Å": 2.59, "binding_energy_eV": {"r²SCAN": 0.378, "PBEsol": 0.394, "RPBE": 0.382}, "of_which_the_corrections_eV": {"for_images": 0.017, "to_the_densest_mesh": 0.042}, "r²SCAN": {"shared_neighbours": 2, "change_in_relaxation_volume_Å³": -1.1, "host's_largest_move_Å": 0.21, "first O": {"neighbours_Å": "2 Al at 1.88, 2 Al at 1.95", "Bader_charge": -1.8}, "second O": {"neighbours_Å": "2 Al at 1.88, 2 Al at 1.95", "Bader_charge": -1.8}}}, {"distance_Å": 4.42, "binding_energy_eV": {"r²SCAN": -0.083, "PBEsol": -0.052, "RPBE": -0.06}, "of_which_the_corrections_eV": {"for_images": 0.037, "to_the_densest_mesh": 0.004}, "r²SCAN": {"shared_neighbours": 0, "change_in_relaxation_volume_Å³": 0.1, "host's_largest_move_Å": 0.3, "first O": {"neighbours_Å": "1 Al at 1.90, 3 Al at 1.92", "Bader_charge": -1.83}, "second O": {"neighbours_Å": "1 Al at 1.90, 3 Al at 1.92", "Bader_charge": -1.83}}}, {"distance_Å": 4.83, "binding_energy_eV": {"r²SCAN": -0.044, "PBEsol": -0.04, "RPBE": -0.036}, "of_which_the_corrections_eV": {"for_images": 0.005, "to_the_densest_mesh": 0.008}, "r²SCAN": {"shared_neighbours": 0, "change_in_relaxation_volume_Å³": 1.0, "host's_largest_move_Å": 0.22, "first O": {"neighbours_Å": "2 Al at 1.91, 2 Al at 1.92", "Bader_charge": -1.83}, "second O": {"neighbours_Å": "2 Al at 1.91, 2 Al at 1.92", "Bader_charge": -1.83}}}], "greatest_binding_energy_of_these_eV": {"r²SCAN": 0.378, "PBEsol": 0.394, "RPBE": 0.382}, "the_methods'_agreement": {"the_closest_form": "attracts in r²SCAN, PBEsol and RPBE", "each_method's_lowest_form": "attracts in r²SCAN, PBEsol and RPBE", "methods_that_prefer_another_form_than_r²SCAN's_by_over_0.02_eV": "none"}, "pairing_constant": {"about": "The number of pairs over the product of the lone guests' numbers, all three counted per host atom, in a dilute solution at equilibrium. It's summed over the listed forms that bind, each by its number of orientations, and has no vibrational or magnetic entropy, so it's good only to an order of magnitude at best. It's less sure where a lone guest rattles on its site, as F does in Cu, whose 24 orientations could as well count as one. The guests may not move fast enough to reach it.", "log10_at_100_°C": {"r²SCAN": 5.6, "PBEsol": 5.8, "RPBE": 5.6}, "log10_at_400_°C": {"r²SCAN": 3.3, "PBEsol": 3.4, "RPBE": 3.3}}, "atoms_near_r²SCAN's_lowest_pair_Å": "O 0.00 0.00 0.00; O 0.00 0.00 -2.59; Al -1.10 1.10 -3.64; Al 1.10 -1.10 1.06; Al -1.10 1.10 1.06; Al 1.10 -1.10 -3.64; Al 1.03 1.03 -1.29; Al -1.03 -1.03 -1.29; Cu -3.05 0.00 -2.48; Cu 3.05 0.00 -0.11; Cu 3.05 0.00 -2.48; Cu 0.00 -3.05 -0.11; Cu 0.00 -3.05 -2.48; Cu 0.00 3.05 -0.11; Cu 0.00 3.05 -2.48; Cu -3.05 0.00 -0.11; Al -2.13 -2.13 -3.71; Al 2.13 2.13 1.13; Al 2.13 2.13 -3.71; Al -2.13 -2.13 1.13; Al 2.17 -2.17 -1.29; Al -2.17 2.17 -1.29", "doubts": ["Some of these results are doubtful; see the notes after them."], "notes_on_the_results": {"doubts": ["Some of the density's maxima lie between the atoms, and their electrons count in no Bader charge."]}, "run_times": ["a reference's energy against its size, by r²SCAN in VASP, 3 runs (4 to 6 atoms): 88 to 1,612 s each on 32 vCPUs (AMD EPYC).", "a reference's energy against its size, by PBEsol in VASP (6 atoms): 805 s on 32 vCPUs (AMD EPYC).", "a reference's energy against its size, by RPBE in VASP (6 atoms): 822 s on 32 vCPUs (AMD EPYC).", "a relaxation by r²SCAN at the quick settings, in VASP, 12 runs (96 to 98 atoms): 474 to 8,169 s each on 32 vCPUs (AMD EPYC, Intel Xeon).", "the strained host, for its stiffness, by r²SCAN in VASP, 6 runs (6 atoms): 891 to 1,284 s each on 32 vCPUs (AMD EPYC).", "tests of the perfect cell for a distortion and a moment, by r²SCAN in VASP (96 atoms): 3,405 s on 32 vCPUs (Intel Xeon).", "a single point by r²SCAN at the final settings, and on a denser mesh with its density held, in VASP, 8 runs (96 to 98 atoms): 1,790 to 12,758 s each on 32 vCPUs (AMD EPYC, Intel Xeon).", "a search with the learned potential PET-MAD, 7 runs: 45 to 208 s each on 8 vCPUs (AMD EPYC, Intel Xeon).", "a single point by PBEsol at the final settings, in VASP, 5 runs (96 to 98 atoms): 481 to 1,360 s each on 32 vCPUs (AMD EPYC, Intel Xeon).", "a single point by RPBE at the final settings, in VASP, 5 runs (96 to 98 atoms): 646 to 2,390 s each on 32 vCPUs (AMD EPYC, Intel Xeon)."]}